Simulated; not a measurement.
{"material": "F-43m AlP(110) on C2/c Nb₂O₅(100)", "family": "junctions of semiconductors and insulators", "design": {"substrate": "Nb2O5", "film": "AlP", "fit": 1}, "method": "One abrupt interface between two stoichiometric slabs in vacuum, at 0 K, with the film strained to the substrate. Indices are on the axes of each space group's standard setting. Each crystal was relaxed beforehand in r²SCAN+rVV10 in VASP. The learned potential PET-MAD ranked its faces and endings, and with D3 chose the arrangement, and but for magnetic metals and some other magnets set the film's thinning and inner displacements and each slab's far face, which DFT holds as they are. r²SCAN+rVV10 in our DFT code (PAW, 480 eV, dipole correction) relaxed up to 6 Å on each side of the interface, and the same atoms of each slab alone, for up to three pairs of endings. The values are those of the pair with the highest work of separation less the cost of its two cuts, which is the potential's less what the bare slabs gain in DFT. Band edges are those of the unstrained bulk crystals in HSE06, plus any spin–orbit shift from r²SCAN in VASP, lined up by the atoms' potentials in each slab's middle, and followed to the interface along any field there.", "check_against_measurements": {"summary": "The valence offsets were compared with published measurements on 103 pairs, whatever face was measured, and the conduction offsets on 40, many of them derived from measured gaps. They were 0.91 and 0.93 eV off (root mean square). Half of the valence offsets were within 0.38 eV, but 19 missed by over 1 eV, and the worst by 3.9 eV. Sorted afterwards, those with a face that is said to be made neutral by a partly filled plane, or with a warning of a field, did no better than predicting no change, and those with a gap of over 6 eV were about 1.2 eV off. The work and the dipole are unchecked. About a fifth of the library was added after this comparison: most of its magnets, ordered alloys and semimetals, every crystal of over 24 atoms, and those with Pr, Nd or a noble gas.", "properties": {"valence offset": {"bar": "missed, with a mean error in a change of 0.92 eV, against a bar of 0.35 and 1.76 for predicting no change", "least_change_taken_as_resolved": "0.95 eV"}, "conduction offset": {"bar": "missed, with a mean error in a change of 0.70 eV, against a bar of 0.35 and 1.42 for predicting no change", "least_change_taken_as_resolved": "0.95 eV"}}}, "known_limit": "Our DFT code often warns that a k-mesh, which is shifted off Γ, lacks the crystal's symmetry. For 107 bulk crystals with that warning, the HSE06 gaps were within 0.1 eV of VASP's. Its effect on the slabs is untested.", "warnings": ["Nothing tests how far the two crystals would react in time, or whether this interface could be grown. Other faces, endings or oxygen contents can give very different values."], "caution": "Some of these results are doubtful; see the notes after them.", "substrate": {"formula": "Nb2O5", "space_group": "C2/c", "lattice_lengths_A": [12.77, 4.868, 5.545], "face": "(100)", "cells_in_the_ending": 1, "outer_planes_before_relaxing": "O₂, Nb₂ at 0.8 Å, O₂ at 1.2 Å, O₂ at 2.5 Å", "on_the_relaxed_bare_face": "each element's outermost atom lies at a depth of 0.0 Å for O and 0.9 Å for Nb", "hse06_gap_eV": 4.11, "r2scan_rvv10_gap_without_spin_orbit_coupling_eV": 3.09, "spin_orbit_coupling_included": true, "bare_ionisation_energy_eV": 8.76, "bare_electron_affinity_eV": 4.65}, "film": {"formula": "AlP", "space_group": "F-43m", "lattice_lengths_A": [5.464, 5.464, 5.464], "face": "(110)", "cells_in_the_ending": 1, "outer_planes_before_relaxing": "AlP, AlP at 1.9 Å", "on_the_relaxed_bare_face": "each element's outermost atom lies at a depth of 0.0 Å for P and 0.6 Å for Al", "note": "The lattice lengths are the unstrained crystal's, and the bare levels the strained film's.", "hse06_gap_eV": 2.27, "r2scan_rvv10_gap_without_spin_orbit_coupling_eV": 1.86, "spin_orbit_coupling_included": false, "bare_ionisation_energy_eV": 6.36, "bare_electron_affinity_eV": 4.09}, "fit": "5 cells of AlP(110) on 4 of Nb₂O₅(100), with [001] along [001], in 108.0 Å² and 268 atoms; the film is strained by +1.5% and +0.8% in the plane and −0.6% along its normal", "values": {"valence_offset_eV": 2.3, "conduction_offset_eV": 0.46, "work_of_separation_J_per_m2": 0.93, "shortest_distance_across_A": 1.71, "interface_dipole_eV": -0.11, "alignment": "staggered (type II), with the lower conduction edge in Nb₂O₅ and the higher valence edge in AlP"}, "standard_errors": {}, "definitions": {"valence_offset_eV": "The film's valence edge less the substrate's.", "conduction_offset_eV": "The film's conduction edge less the substrate's.", "work_of_separation_J_per_m2": "The energy to part the interface into two relaxed slabs, with the film still strained.", "shortest_distance_across_A": "The shortest distance between an atom of the substrate and one of the film.", "interface_dipole_eV": "How far joining raises the film's levels against the substrate's, from where a common vacuum level puts them."}, "search": ["the learned potential PET-MAD, with D3's dispersion, relaxed 32 placings, and has a work of separation of 1.13 J/m² for this one", "Nb₂O₅ ends, before relaxing and in one cell of its face, in O₂, Nb₂ at 0.8 Å, O₂ at 1.2 Å, O₂ at 2.5 Å", "AlP ends, before relaxing and in one cell of its face, in AlP, AlP at 1.9 Å"], "other_endings": [], "bonding": "shortest distance across 1.71 Å (P–O, the film's atom first); contacts within 1.17 times their covalent radii and 0.7 Å of both atoms' shortest: P–O 0.9 per nm² at 1.71 Å, Al–O 4.6 per nm² at 1.80–1.84 Å, P–Nb 3.7 per nm² at 2.59–2.97 Å", "structure": {"cell_A": [[0.0, 5.545, 0.0], [-19.472, 0.0, 0.0], [0.0, 0.0, 50.4]], "symbols": "O O Nb Nb O O O O O O Nb Nb O O O O Nb Nb O O O O O O Nb Nb O O O O Nb Nb O O O O O O Nb Nb O O O O Nb Nb O O O O O O Nb Nb O O O O Nb Nb O O O O O O Nb Nb O O O O Nb Nb O O O O O O Nb Nb O O O O Nb Nb O O O O O O Nb Nb O O O O Nb Nb O O O O O O Nb Nb O O O O Nb Nb O O O O O O Nb Nb O O O O Nb Nb O O O O O O Nb Nb O O O O Nb Nb O O O O O O Nb Nb O O O O Nb Nb O O O O O O Nb Nb O O Al P Al P Al P Al P Al P Al P Al P Al P Al P Al P Al P Al P Al P Al P Al P Al P Al P Al P Al P Al P Al P Al P Al P Al P Al P Al P Al P Al P Al P Al P Al P Al P Al P Al P Al P Al P Al P Al P Al P Al P Al P Al P Al P Al P Al P Al P Al P Al P Al P Al P", "substrate_atoms": 168, "positions_from_the_learned_potential_A": [[-14.46, 5.12, 6.9], [-9.88, 2.35, 6.9], [-13.53, 3.54, 7.7], [-10.82, 0.77, 7.7], [-12.27, 2.12, 7.68], [-12.07, 4.9, 7.68], [-10.25, 0.87, 9.49], [-14.09, 3.64, 9.49], [-11.89, 2.78, 10.82], [-12.45, 0.01, 10.82], [-10.92, 1.32, 11.23], [-13.42, 4.09, 11.23], [-10.09, 4.97, 12.03], [-14.25, 2.2, 12.03], [-11.82, 1.14, 13.12], [-12.52, 3.91, 13.12], [-11.0, 4.81, 13.94], [-13.35, 2.03, 13.94], [-10.01, 3.34, 14.32], [-14.33, 0.57, 14.32], [-12.66, 2.5, 15.66], [-11.68, 5.27, 15.66], [-14.33, 4.43, 17.0], [-10.01, 1.66, 17.0], [-13.35, 2.97, 17.38], [-11.0, 0.19, 17.38], [-12.52, 1.09, 18.2], [-11.82, 3.86, 18.2], [-14.26, 2.79, 19.29], [-10.08, 0.05, 19.36], [-13.41, 0.9, 19.99], [-10.93, 3.69, 20.15], [-12.47, 5.0, 20.52], [-11.91, 2.23, 20.54], [-10.36, 4.11, 22.0], [-14.34, 1.37, 21.67], [-12.08, 0.46, 23.35], [-12.61, 3.1, 23.25], [-11.34, 4.34, 23.62], [-13.79, 1.51, 23.39], [-10.3, 2.4, 24.66], [-14.49, 5.54, 24.24], [-9.59, 5.12, 6.9], [-5.01, 2.35, 6.9], [-8.66, 3.54, 7.7], [-5.95, 0.77, 7.7], [-7.41, 2.12, 7.68], [-7.2, 4.9, 7.68], [-5.38, 0.87, 9.49], [-9.22, 3.64, 9.49], [-7.02, 2.78, 10.82], [-7.58, 0.01, 10.82], [-6.05, 1.32, 11.23], [-8.55, 4.09, 11.23], [-5.22, 4.97, 12.03], [-9.38, 2.2, 12.03], [-6.95, 1.14, 13.12], [-7.65, 3.91, 13.12], [-6.13, 4.81, 13.94], [-8.48, 2.03, 13.94], [-5.14, 3.34, 14.32], [-9.46, 0.57, 14.32], [-7.79, 2.5, 15.66], [-6.82, 5.27, 15.66], [-9.46, 4.43, 17.0], [-5.14, 1.66, 17.0], [-8.48, 2.97, 17.38], [-6.13, 0.19, 17.38], [-7.65, 1.09, 18.2], [-6.95, 3.86, 18.2], [-9.41, 2.81, 19.36], [-5.24, 5.53, 19.33], [-8.52, 0.93, 20.1], [-6.03, 3.68, 20.17], [-7.57, 5.01, 20.54], [-7.06, 2.23, 20.49], [-5.55, 3.92, 22.05], [-9.08, 1.37, 22.09], [-7.32, 5.53, 23.8], [-7.53, 2.58, 24.54], [-5.76, 4.52, 23.87], [-8.8, 1.33, 23.87], [-4.48, 2.73, 24.6], [-9.74, 5.23, 24.8], [-4.73, 5.12, 6.9], [-0.14, 2.35, 6.9], [-3.79, 3.54, 7.7], [-1.09, 0.77, 7.7], [-2.54, 2.12, 7.68], [-2.33, 4.9, 7.68], [-0.51, 0.87, 9.49], [-4.36, 3.64, 9.49], [-2.15, 2.78, 10.82], [-2.72, 0.01, 10.82], [-1.18, 1.32, 11.23], [-3.68, 4.09, 11.23], [-0.35, 4.97, 12.03], [-4.52, 2.2, 12.03], [-2.08, 1.14, 13.12], [-2.79, 3.91, 13.12], [-1.26, 4.81, 13.94], [-3.61, 2.03, 13.94], [-0.28, 3.34, 14.32], [-4.59, 0.57, 14.32], [-2.92, 2.5, 15.66], [-1.95, 5.27, 15.66], [-4.59, 4.43, 17.0], [-0.28, 1.66, 17.0], [-3.61, 2.97, 17.38], [-1.26, 0.19, 17.38], [-2.79, 1.09, 18.2], [-2.08, 3.86, 18.2], [-4.54, 2.82, 19.3], [-0.37, 0.01, 19.28], [-3.66, 0.88, 19.99], [-1.17, 3.67, 20.12], [-2.73, 4.99, 20.53], [-2.17, 2.23, 20.54], [-0.4, 4.19, 21.82], [-4.47, 1.46, 21.65], [-2.03, 0.66, 23.3], [-2.52, 3.4, 23.13], [-1.03, 4.61, 23.58], [-3.5, 1.82, 23.18], [-0.02, 2.8, 24.44], [-4.49, 0.19, 23.95], [-19.33, 5.12, 6.9], [-14.74, 2.35, 6.9], [-18.4, 3.54, 7.7], [-15.69, 0.77, 7.7], [-17.14, 2.12, 7.68], [-16.94, 4.9, 7.68], [-15.12, 0.87, 9.49], [-18.96, 3.64, 9.49], [-16.76, 2.78, 10.82], [-17.32, 0.01, 10.82], [-15.79, 1.32, 11.23], [-18.29, 4.09, 11.23], [-14.96, 4.97, 12.03], [-19.12, 2.2, 12.03], [-16.69, 1.14, 13.12], [-17.39, 3.91, 13.12], [-15.86, 4.81, 13.94], [-18.21, 2.03, 13.94], [-14.88, 3.34, 14.32], [-19.2, 0.57, 14.32], [-17.52, 2.5, 15.66], [-16.55, 5.27, 15.66], [-19.2, 4.43, 17.0], [-14.88, 1.66, 17.0], [-18.21, 2.97, 17.38], [-15.86, 0.19, 17.38], [-17.39, 1.09, 18.2], [-16.69, 3.86, 18.2], [-19.14, 2.8, 19.27], [-14.96, 0.01, 19.29], [-18.27, 0.88, 19.98], [-15.79, 3.66, 20.1], [-17.33, 4.99, 20.49], [-16.8, 2.22, 20.5], [-15.13, 4.12, 21.85], [-19.19, 1.44, 21.64], [-16.81, 0.6, 23.13], [-17.34, 3.25, 23.14], [-15.99, 4.52, 23.51], [-18.41, 1.68, 23.26], [-14.94, 2.68, 24.41], [-19.07, 0.12, 24.22], [-17.08, 0.68, 42.91], [-15.13, 1.78, 43.5], [-15.12, 3.04, 41.51], [-17.07, 4.42, 41.42], [-17.07, 0.28, 39.49], [-15.12, 1.67, 39.53], [-15.12, 3.04, 37.6], [-17.07, 4.42, 37.6], [-17.07, 0.27, 35.67], [-15.12, 1.65, 35.68], [-15.12, 3.04, 33.75], [-17.07, 4.42, 33.76], [-17.07, 0.27, 31.83], [-15.12, 1.65, 31.84], [-15.13, 2.98, 29.86], [-17.05, 4.42, 29.86], [-17.02, 0.26, 27.87], [-15.0, 1.55, 27.92], [-14.9, 3.14, 26.16], [-16.95, 4.34, 26.06], [-1.5, 0.68, 42.91], [-19.02, 1.78, 43.5], [-19.02, 3.04, 41.51], [-1.5, 4.42, 41.42], [-1.49, 0.28, 39.49], [-19.02, 1.67, 39.53], [-19.02, 3.04, 37.6], [-1.49, 4.42, 37.6], [-1.49, 0.27, 35.67], [-19.02, 1.65, 35.68], [-19.02, 3.04, 33.75], [-1.49, 4.42, 33.76], [-1.49, 0.27, 31.83], [-19.02, 1.65, 31.84], [-19.0, 3.03, 29.86], [-1.48, 4.45, 29.89], [-1.55, 0.32, 27.95], [-19.02, 1.62, 27.91], [-19.11, 3.24, 26.17], [-1.71, 4.41, 26.13], [-5.39, 0.68, 42.91], [-3.45, 1.78, 43.5], [-3.44, 3.04, 41.51], [-5.39, 4.42, 41.42], [-5.39, 0.28, 39.49], [-3.44, 1.67, 39.53], [-3.44, 3.04, 37.6], [-5.39, 4.42, 37.6], [-5.39, 0.27, 35.67], [-3.44, 1.65, 35.68], [-3.44, 3.04, 33.75], [-5.39, 4.42, 33.76], [-5.39, 0.27, 31.83], [-3.44, 1.65, 31.84], [-3.42, 3.08, 29.93], [-5.38, 4.44, 29.97], [-5.46, 0.42, 28.18], [-3.5, 1.68, 28.01], [-3.74, 3.21, 26.23], [-5.6, 4.52, 26.43], [-9.29, 0.68, 42.91], [-7.34, 1.78, 43.5], [-7.34, 3.04, 41.51], [-9.28, 4.42, 41.42], [-9.28, 0.28, 39.49], [-7.34, 1.67, 39.53], [-7.34, 3.04, 37.6], [-9.28, 4.42, 37.6], [-9.28, 0.27, 35.67], [-7.34, 1.65, 35.68], [-7.34, 3.04, 33.75], [-9.28, 4.42, 33.76], [-9.28, 0.27, 31.83], [-7.34, 1.65, 31.84], [-7.32, 3.1, 29.99], [-9.29, 4.38, 29.97], [-9.26, 0.36, 28.21], [-7.4, 1.74, 28.09], [-7.41, 3.16, 26.24], [-9.3, 4.54, 26.33], [-13.18, 0.68, 42.91], [-11.23, 1.78, 43.5], [-11.23, 3.04, 41.51], [-13.18, 4.42, 41.42], [-13.18, 0.28, 39.49], [-11.23, 1.67, 39.53], [-11.23, 3.04, 37.6], [-13.18, 4.42, 37.6], [-13.18, 0.27, 35.67], [-11.23, 1.65, 35.68], [-11.23, 3.04, 33.75], [-13.18, 4.42, 33.76], [-13.18, 0.27, 31.83], [-11.23, 1.65, 31.84], [-11.27, 3.06, 29.97], [-13.2, 4.4, 29.93], [-13.07, 0.13, 27.93], [-11.21, 1.56, 28.16], [-10.95, 2.87, 26.31], [-12.77, 4.25, 26.08]], "relaxed_positions_A": [[-14.46, 5.12, 6.9], [-9.88, 2.35, 6.9], [-13.53, 3.54, 7.7], [-10.82, 0.77, 7.7], [-12.27, 2.12, 7.68], [-12.07, 4.9, 7.68], [-10.25, 0.87, 9.49], [-14.09, 3.64, 9.49], [-11.89, 2.78, 10.82], [-12.45, 0.01, 10.82], [-10.92, 1.32, 11.23], [-13.42, 4.09, 11.23], [-10.09, 4.97, 12.03], [-14.25, 2.2, 12.03], [-11.82, 1.14, 13.12], [-12.52, 3.91, 13.12], [-11.0, 4.81, 13.94], [-13.35, 2.03, 13.94], [-10.01, 3.34, 14.32], [-14.33, 0.57, 14.32], [-12.66, 2.5, 15.66], [-11.68, 5.27, 15.66], [-14.33, 4.43, 17.0], [-10.01, 1.66, 17.0], [-13.35, 2.97, 17.38], [-11.0, 0.19, 17.38], [-12.52, 1.09, 18.2], [-11.82, 3.86, 18.2], [-14.26, 2.8, 19.28], [-10.09, 0.05, 19.35], [-13.41, 0.92, 20.03], [-10.91, 3.71, 20.16], [-12.45, 5.02, 20.51], [-11.93, 2.25, 20.52], [-10.33, 4.11, 21.99], [-14.3, 1.33, 21.73], [-12.04, 0.44, 23.45], [-12.61, 3.13, 23.22], [-11.26, 4.26, 23.64], [-13.7, 1.48, 23.44], [-10.36, 2.52, 24.68], [-14.51, 5.52, 24.29], [-9.59, 5.12, 6.9], [-5.01, 2.35, 6.9], [-8.66, 3.54, 7.7], [-5.95, 0.77, 7.7], [-7.41, 2.12, 7.68], [-7.2, 4.9, 7.68], [-5.38, 0.87, 9.49], [-9.22, 3.64, 9.49], [-7.02, 2.78, 10.82], [-7.58, 0.01, 10.82], [-6.05, 1.32, 11.23], [-8.55, 4.09, 11.23], [-5.22, 4.97, 12.03], [-9.38, 2.2, 12.03], [-6.95, 1.14, 13.12], [-7.65, 3.91, 13.12], [-6.13, 4.81, 13.94], [-8.48, 2.03, 13.94], [-5.14, 3.34, 14.32], [-9.46, 0.57, 14.32], [-7.79, 2.5, 15.66], [-6.82, 5.27, 15.66], [-9.46, 4.43, 17.0], [-5.14, 1.66, 17.0], [-8.48, 2.97, 17.38], [-6.13, 0.19, 17.38], [-7.65, 1.09, 18.2], [-6.95, 3.86, 18.2], [-9.41, 2.81, 19.32], [-5.23, 5.54, 19.31], [-8.56, 0.97, 20.16], [-6.05, 3.73, 20.19], [-7.56, 5.03, 20.53], [-7.07, 2.26, 20.48], [-5.52, 3.97, 22.04], [-9.07, 1.33, 22.08], [-7.33, 5.54, 23.78], [-7.55, 2.58, 24.57], [-5.73, 4.56, 23.88], [-8.79, 1.33, 23.91], [-4.49, 2.8, 24.61], [-9.73, 5.29, 24.89], [-4.73, 5.12, 6.9], [-0.14, 2.35, 6.9], [-3.79, 3.54, 7.7], [-1.09, 0.77, 7.7], [-2.54, 2.12, 7.68], [-2.33, 4.9, 7.68], [-0.51, 0.87, 9.49], [-4.36, 3.64, 9.49], [-2.15, 2.78, 10.82], [-2.72, 0.01, 10.82], [-1.18, 1.32, 11.23], [-3.68, 4.09, 11.23], [-0.35, 4.97, 12.03], [-4.52, 2.2, 12.03], [-2.08, 1.14, 13.12], [-2.79, 3.91, 13.12], [-1.26, 4.81, 13.94], [-3.61, 2.03, 13.94], [-0.28, 3.34, 14.32], [-4.59, 0.57, 14.32], [-2.92, 2.5, 15.66], [-1.95, 5.27, 15.66], [-4.59, 4.43, 17.0], [-0.28, 1.66, 17.0], [-3.61, 2.97, 17.38], [-1.26, 0.19, 17.38], [-2.79, 1.09, 18.2], [-2.08, 3.86, 18.2], [-4.53, 2.82, 19.29], [-0.36, 0.02, 19.27], [-3.68, 0.92, 20.0], [-1.16, 3.71, 20.15], [-2.7, 5.03, 20.52], [-2.19, 2.27, 20.56], [-0.39, 4.18, 21.83], [-4.49, 1.48, 21.66], [-2.04, 0.71, 23.31], [-2.53, 3.46, 23.16], [-1.05, 4.66, 23.61], [-3.51, 1.88, 23.18], [-0.03, 2.82, 24.47], [-4.5, 0.27, 23.99], [-19.33, 5.12, 6.9], [-14.74, 2.35, 6.9], [-18.4, 3.54, 7.7], [-15.69, 0.77, 7.7], [-17.14, 2.12, 7.68], [-16.94, 4.9, 7.68], [-15.12, 0.87, 9.49], [-18.96, 3.64, 9.49], [-16.76, 2.78, 10.82], [-17.32, 0.01, 10.82], [-15.79, 1.32, 11.23], [-18.29, 4.09, 11.23], [-14.96, 4.97, 12.03], [-19.12, 2.2, 12.03], [-16.69, 1.14, 13.12], [-17.39, 3.91, 13.12], [-15.86, 4.81, 13.94], [-18.21, 2.03, 13.94], [-14.88, 3.34, 14.32], [-19.2, 0.57, 14.32], [-17.52, 2.5, 15.66], [-16.55, 5.27, 15.66], [-19.2, 4.43, 17.0], [-14.88, 1.66, 17.0], [-18.21, 2.97, 17.38], [-15.86, 0.19, 17.38], [-17.39, 1.09, 18.2], [-16.69, 3.86, 18.2], [-19.14, 2.81, 19.26], [-14.96, 0.01, 19.27], [-18.28, 0.92, 20.01], [-15.78, 3.69, 20.12], [-17.32, 5.02, 20.49], [-16.81, 2.25, 20.5], [-15.12, 4.1, 21.85], [-19.18, 1.45, 21.66], [-16.86, 0.52, 23.15], [-17.27, 3.17, 23.21], [-15.95, 4.52, 23.55], [-18.42, 1.69, 23.31], [-14.89, 2.64, 24.47], [-19.09, 0.15, 24.29], [-17.07, 0.71, 42.98], [-15.13, 1.81, 43.57], [-15.12, 3.07, 41.58], [-17.07, 4.45, 41.49], [-17.07, 0.31, 39.56], [-15.12, 1.7, 39.6], [-15.12, 3.07, 37.66], [-17.07, 4.45, 37.66], [-17.07, 0.3, 35.74], [-15.12, 1.67, 35.74], [-15.12, 3.07, 33.82], [-17.07, 4.45, 33.82], [-17.07, 0.3, 31.9], [-15.12, 1.67, 31.9], [-15.13, 3.01, 29.92], [-17.06, 4.44, 29.93], [-17.02, 0.26, 27.94], [-15.02, 1.56, 27.99], [-14.92, 3.11, 26.2], [-16.96, 4.33, 26.09], [-1.5, 0.71, 42.98], [-19.02, 1.81, 43.57], [-19.02, 3.07, 41.58], [-1.49, 4.45, 41.49], [-1.49, 0.31, 39.56], [-19.02, 1.7, 39.6], [-19.02, 3.07, 37.66], [-1.49, 4.45, 37.66], [-1.49, 0.3, 35.74], [-19.02, 1.67, 35.74], [-19.02, 3.07, 33.82], [-1.49, 4.45, 33.82], [-1.49, 0.3, 31.9], [-19.02, 1.67, 31.9], [-19.01, 3.04, 29.92], [-1.48, 4.47, 29.95], [-1.54, 0.34, 28.01], [-19.01, 1.64, 27.95], [-19.14, 3.24, 26.18], [-1.73, 4.44, 26.17], [-5.39, 0.71, 42.98], [-3.44, 1.81, 43.57], [-3.44, 3.07, 41.58], [-5.39, 4.45, 41.49], [-5.38, 0.31, 39.56], [-3.44, 1.7, 39.6], [-3.44, 3.07, 37.66], [-5.39, 4.45, 37.66], [-5.39, 0.3, 35.74], [-3.44, 1.67, 35.74], [-3.44, 3.07, 33.82], [-5.39, 4.45, 33.82], [-5.39, 0.3, 31.9], [-3.44, 1.67, 31.9], [-3.42, 3.1, 29.98], [-5.38, 4.47, 30.03], [-5.46, 0.45, 28.23], [-3.49, 1.71, 28.04], [-3.77, 3.23, 26.24], [-5.63, 4.56, 26.47], [-9.29, 0.71, 42.98], [-7.34, 1.81, 43.57], [-7.33, 3.07, 41.58], [-9.28, 4.45, 41.49], [-9.28, 0.31, 39.56], [-7.33, 1.7, 39.6], [-7.33, 3.07, 37.66], [-9.28, 4.45, 37.66], [-9.28, 0.3, 35.74], [-7.33, 1.67, 35.74], [-7.33, 3.07, 33.82], [-9.28, 4.45, 33.82], [-9.28, 0.3, 31.9], [-7.33, 1.67, 31.9], [-7.32, 3.13, 30.05], [-9.29, 4.41, 30.04], [-9.26, 0.39, 28.28], [-7.41, 1.77, 28.14], [-7.42, 3.19, 26.26], [-9.32, 4.57, 26.38], [-13.18, 0.71, 42.98], [-11.23, 1.81, 43.57], [-11.23, 3.07, 41.58], [-13.18, 4.45, 41.49], [-13.17, 0.31, 39.56], [-11.23, 1.7, 39.6], [-11.23, 3.07, 37.66], [-13.18, 4.45, 37.66], [-13.18, 0.3, 35.74], [-11.23, 1.67, 35.74], [-11.23, 3.07, 33.82], [-13.18, 4.45, 33.82], [-13.18, 0.3, 31.9], [-11.23, 1.67, 31.9], [-11.27, 3.08, 30.02], [-13.2, 4.42, 30.01], [-13.08, 0.14, 28.01], [-11.22, 1.59, 28.21], [-10.99, 2.92, 26.35], [-12.84, 4.28, 26.16]], "largest_force_eV_per_A": 0.057}, "notes_on_the_results": {"warnings": ["Alone, the slab of Nb₂O₅ has states deep in its gap, as a face that isn't fully reconstructed does. Its bare levels, the dipole and the work may therefore be far from a real surface's, and so may the line-up where the crystals hardly bond.", "The joined cell has next to no gap in r²SCAN, so the offsets depend on how the states there are filled.", "The joined cell has rearranged, moving an atom of O in Nb₂O₅ by 1.6 Å, and another search could end elsewhere.", "The crystals have begun to react or mix, and the values include that. These atoms have lost at least half of their shortest bonds to their own crystal, and are bonded to the other: 1 O of Nb₂O₅ (from Nb to Al).", "Alone, the slab of Nb₂O₅ has rearranged, moving an atom of O by 1.3 Å. Its bare levels are that slab's, and the work is measured against it."]}, "run_times": ["structure search with the learned potential PET-MAD and D3 (268 atoms): 763 s on 16 vCPUs (Intel Xeon).", "r²SCAN+rVV10 potentials and edges of a bulk crystal in our DFT code, 2 runs (2 to 14 atoms): 8 to 12 s each on 16 vCPUs (AMD EPYC, Intel Xeon).", "HSE06 band edges of a bulk crystal in our DFT code, 2 runs (2 to 14 atoms): 4 to 19 s each on 16 vCPUs (AMD EPYC, Intel Xeon).", "r²SCAN+rVV10 relaxation of a slab in our DFT code, 3 runs (100 to 268 atoms): 36 to 1,488 s each on 16 vCPUs (AMD EPYC).", "r²SCAN+rVV10 single point of a slab in our DFT code, 3 runs (100 to 268 atoms): 36 to 332 s each on 16 vCPUs (AMD EPYC, Intel Xeon)."]}